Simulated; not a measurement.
{"material": "amorphous Ge₁₉Si₁₅Se₆₆", "family": "chalcogenide glasses", "design": {"Ge": 19, "As": 0, "Sb": 0, "Si": 15, "Ga": 0, "chalcogens": {"Se": 100}}, "nominal_atomic_percent": {"Ge": 19, "Si": 15, "Se": 66.0}, "method": "One small cell of this glass, which a learned potential quenched from the melt. r²SCAN-D3 in the DFT code relaxed the atoms without spin, in a cell whose volume the potential had set, and HSE06 was run on the result. A gap lies between a cell's highest filled and lowest empty levels at Γ. The gap without tail states leaves about four orbitals per hundred atoms out of each band. The formation energy is from the elements' crystals, with no correction. The quench is many orders of magnitude faster than any real melt's, and the glass has no hydrogen or pores, so a deposited film may be denser or lighter. This composition may crystallise or unmix when it is really melted. In tests r²SCAN-D3 lowered the potential's resting cells by 20 to 75 meV/atom, so the potential's structures are approximate.", "check_against_measurements": "None of these values has been checked against measurements.", "atoms_in_the_cell": {"Ge": 15, "Se": 52, "Si": 12}, "shows_crystalline_order": false, "formation_energy_ev_per_atom": -0.274, "r2scan_gap_ev": 0.764, "r2scan_gap_without_tail_states_ev": 1.459, "hse06_gap_ev": 1.222, "hse06_gap_without_tail_states_ev": 2.016, "relaxation": {"converged": true, "steps": 12, "energy_change_ev": -1.352, "largest_force_left_ev_per_angstrom": 0.038}, "structure_from_the_learned_potential": {"cubic_cell_side_angstrom": 13.738, "positions_angstrom": {"Ge": [[9.621, 6.279, 2.591], [7.063, 2.271, 10.5], [13.702, 3.108, 8.514], [6.277, 5.853, 1.668], [5.995, 12.244, 2.446], [9.287, 4.22, 1.204], [6.067, 10.481, 12.6], [7.67, 3.544, 4.045], [12.129, 5.649, 13.562], [11.104, 10.857, 4.382], [4.295, 13.664, 10.917], [13.535, 6.571, 3.533], [0.249, 3.129, 2.068], [11.364, 11.735, 10.345], [0.577, 3.723, 5.539]], "Se": [[7.72, 12.416, 4.104], [7.746, 4.549, 10.505], [11.841, 13.287, 1.801], [6.256, 9.511, 5.593], [1.142, 2.344, 10.438], [5.798, 8.929, 9.158], [7.062, 8.325, 12.328], [10.255, 10.433, 8.683], [5.331, 0.784, 2.673], [13.539, 5.829, 11.628], [0.588, 10.351, 1.236], [7.588, 7.62, 2.465], [1.726, 0.095, 2.272], [8.572, 0.866, 9.289], [12.552, 13.491, 9.239], [3.821, 9.774, 12.667], [13.734, 11.532, 4.534], [7.221, 2.072, 5.875], [12.429, 5.048, 4.928], [4.1, 6.186, 10.983], [12.698, 9.983, 11.247], [10.637, 7.337, 0.287], [2.994, 10.235, 6.732], [1.409, 4.713, 7.527], [9.027, 5.224, 4.917], [5.534, 4.341, 3.346], [10.624, 11.296, 2.033], [9.91, 12.335, 12.153], [1.641, 2.868, 13.733], [4.773, 13.187, 6.143], [10.142, 7.14, 10.556], [3.994, 6.694, 7.138], [11.934, 8.463, 3.571], [11.066, 3.538, 13.489], [0.331, 5.714, 1.351], [13.527, 1.732, 6.582], [6.314, 11.988, 10.603], [4.133, 10.873, 3.053], [2.074, 3.546, 3.758], [7.34, 4.669, 13.656], [4.019, 0.007, 13.289], [12.809, 7.513, 8.386], [4.806, 2.02, 9.838], [7.45, 1.288, 12.618], [2.502, 12.637, 9.692], [0.27, 13.148, 12.624], [4.228, 6.677, 0.768], [8.87, 2.255, 2.458], [1.661, 7.959, 4.061], [11.505, 3.933, 9.076], [7.268, 11.59, 0.572], [6.876, 5.229, 8.422]], "Si": [[6.305, 0.347, 4.701], [4.575, 11.044, 5.298], [0.199, 9.556, 3.333], [8.146, 13.404, 11.176], [0.078, 12.286, 2.33], [4.871, 7.721, 12.561], [11.474, 8.805, 9.711], [0.717, 0.104, 10.48], [12.028, 5.993, 9.93], [4.743, 8.835, 7.141], [5.235, 6.721, 9.066], [1.85, 0.625, 0.031]]}}, "structure_relaxed_by_dft": {"cubic_cell_side_angstrom": 13.738, "positions_angstrom": {"Ge": [[9.648, 6.348, 3.054], [7.056, 2.134, 10.622], [13.657, 3.16, 8.293], [6.296, 5.831, 1.764], [5.891, 12.322, 2.537], [9.323, 4.421, 1.377], [5.892, 10.381, 12.757], [7.708, 3.548, 4.187], [11.876, 5.81, 13.286], [11.417, 10.405, 4.526], [4.211, 13.592, 11.074], [13.47, 6.552, 3.252], [0.373, 3.325, 1.834], [11.344, 11.615, 10.278], [0.559, 3.882, 5.399]], "Se": [[7.677, 12.483, 4.105], [7.935, 4.298, 10.391], [11.861, 13.38, 2.2], [6.51, 9.726, 5.845], [1.038, 2.485, 10.293], [5.986, 8.732, 9.278], [7.0, 8.294, 12.541], [10.391, 10.551, 8.382], [5.292, 0.882, 2.719], [13.376, 5.973, 11.383], [0.791, 10.648, 1.059], [7.597, 7.591, 2.58], [1.709, 0.329, 2.421], [8.334, 0.547, 9.3], [12.491, 13.53, 9.405], [3.689, 9.61, 12.663], [0.182, 11.335, 4.456], [7.064, 2.076, 5.967], [12.333, 5.065, 4.658], [4.194, 5.987, 11.153], [12.592, 9.825, 11.104], [10.445, 7.443, 13.718], [3.154, 10.061, 6.788], [1.366, 4.826, 7.442], [8.938, 5.209, 5.2], [5.568, 4.316, 3.44], [10.743, 11.317, 2.311], [9.721, 11.892, 12.054], [2.218, 3.039, 0.112], [4.723, 13.194, 6.249], [10.016, 7.127, 9.961], [4.275, 6.595, 7.137], [12.051, 8.486, 2.819], [10.994, 3.631, 13.568], [0.255, 5.809, 1.025], [13.493, 1.811, 6.349], [6.105, 11.932, 10.764], [4.143, 10.856, 3.225], [2.083, 3.876, 3.668], [7.363, 4.735, 13.718], [3.914, 13.471, 13.416], [12.948, 7.544, 8.141], [4.747, 1.924, 10.045], [7.532, 1.169, 12.744], [2.363, 12.667, 9.884], [0.091, 13.712, 12.838], [4.198, 6.659, 0.956], [8.933, 2.354, 2.562], [1.691, 7.861, 3.809], [11.456, 3.97, 8.716], [7.142, 11.499, 0.702], [6.717, 4.963, 8.491]], "Si": [[6.213, 0.385, 4.773], [4.703, 11.065, 5.446], [0.399, 9.518, 2.995], [8.085, 13.264, 11.288], [0.164, 12.422, 2.352], [4.822, 7.571, 12.713], [11.474, 8.779, 9.362], [0.627, 0.275, 10.632], [11.974, 6.008, 9.586], [4.991, 8.763, 7.227], [5.269, 6.573, 9.215], [1.943, 0.838, 0.17]]}}, "run_times": ["a learned potential's quench at 0.5 K/ps in LAMMPS, 4 melts to a run, 4 runs (400 atoms): 5,430 to 5,755 s each on 4 vCPUs (AMD EPYC).", "a learned potential's quench of 6 small cells in LAMMPS (80 atoms): 171 s on 4 vCPUs (AMD EPYC).", "r²SCAN-D3 relaxation, 6 runs (79 to 80 atoms): 98 to 399 s each on 16 vCPUs (AMD EPYC, Intel Xeon).", "r²SCAN-D3 single point, 6 runs (79 to 80 atoms): 11 to 28 s each on 16 vCPUs (Intel Xeon).", "HSE06 single point, 5 runs (79 to 80 atoms): 34 to 111 s each on 16 vCPUs (AMD EPYC, Intel Xeon).", "HSE06 single point (80 atoms): 525 s on 16 vCPUs (Intel Xeon)."]}